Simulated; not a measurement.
{"material": "Im-3m Ta(100) on Fm-3m NaBr(100)", "family": "metals on semiconductors and insulators", "design": {"substrate": "NaBr", "film": "Ta", "fit": 1}, "method": "One abrupt interface between two stoichiometric slabs in vacuum, at 0 K, with the film strained to the substrate. Indices are on the axes of each space group's standard setting. Each crystal was relaxed beforehand in r²SCAN+rVV10 in VASP. The learned potential PET-MAD ranked its faces and endings, and with D3 chose the arrangement, and but for magnetic metals and some other magnets set the film's thinning and inner displacements and each slab's far face, which DFT holds as they are. r²SCAN+rVV10 in our DFT code (PAW, 480 eV, dipole correction) relaxed up to 6 Å on each side of the interface, and the same atoms of each slab alone, for up to three pairs of endings. The values are those of the pair with the highest work of separation less the cost of its two cuts, which is the potential's less what the bare slabs gain in DFT. Band edges are those of the unstrained bulk crystals in HSE06, plus any spin–orbit shift from r²SCAN in VASP, lined up by the atoms' potentials in each slab's middle, and followed to the interface along any field there.", "check_against_measurements": {"summary": "The barriers were compared with published measurements on 249 pairs, whatever face was measured and with a pair's two barriers related by its measured gap, and were 0.45 eV off for electrons and 0.53 for holes (root mean square), with the largest misses on wide gaps. Their differences between two substrates under one metal beat predicting none, though for electrons only narrowly without the gaps of over 5 eV, but those between two metals on one substrate didn't: they were 0.44 eV off against 0.38, though 70% of those measured at 0.2 eV or more had the right sign. The works were compared with those of 62 pairs, mostly from liquid drops on ceramics or glass and then raised by 28% (the median by which the solid metals' calculated surface energies exceed their liquids' measured surface tensions), and were 0.76 J/m² too high on average, most of all on nitrides, SiC and diamond, and their differences were worse than predicting none (1.04 against 0.54 J/m²). The dipole is unchecked. Where two metals' barriers were calculated to differ by 0.65 eV or more, the measured difference was typically a third of that, so a ranking of metals is the calculation's, and may not hold in real contacts. The 25 electron barriers that were calculated at 0.6 eV or less, with 1.5 eV or more for holes, were 0.5 eV too low on average. About a fifth of the library was added after this comparison: most of its magnets, ordered alloys and semimetals, every crystal of over 24 atoms, and those with Pr, Nd or a noble gas. Eleven electron barriers with those metals, seven of them Cr's, were then 0.77 eV off, or 0.43 without Cr on BN, which was 2.2 eV too low. Three more were stopped unfinished.", "properties": {"electron barrier": {"bar": "missed, with an error in a change of substrate of 0.63 eV, against a bar of 0.40 and 1.31 for predicting no change", "least_change_taken_as_resolved": "0.65 eV"}, "hole barrier": {"bar": "missed, with an error in a change of substrate of 0.80 eV, against a bar of 0.40 and 1.71 for predicting no change", "least_change_taken_as_resolved": "0.8 eV"}}, "failed": {"a barrier's change between two metals on one substrate": "an error of 0.44 eV, against a bar of 0.40 and 0.38 for predicting no change", "work of separation": "an error in a change of 1.04 J/m², against a bar of 0.45 and 0.54 for predicting no change"}}, "known_limit": "Against measurements of liquid metals on crystals with a gap, this method's works of separation did worse than predicting no change. They are those of ideal, clean faces, and can be many times the measured ones, above all on diamond, SiC and nitrides. Our DFT code often warns that a k-mesh, which is shifted off Γ, lacks the crystal's symmetry. For 107 bulk crystals with that warning, the HSE06 gaps were within 0.1 eV of VASP's. Its effect on the slabs is untested.", "warnings": ["Nothing tests how far the two crystals would react in time, or whether this interface could be grown. Other faces, endings or oxygen contents can give very different values."], "substrate": {"formula": "NaBr", "space_group": "Fm-3m", "lattice_lengths_A": [5.89, 5.89, 5.89], "face": "(100)", "cells_in_the_ending": 1, "outer_planes_before_relaxing": "NaBr, NaBr at 2.9 Å", "on_the_relaxed_bare_face": "each element's outermost atom lies at a depth of 0.0 Å for Br and 0.1 Å for Na", "hse06_gap_eV": 5.34, "r2scan_rvv10_gap_without_spin_orbit_coupling_eV": 5.01, "spin_orbit_coupling_included": true, "bare_ionisation_energy_eV": 6.89, "bare_electron_affinity_eV": 1.55}, "film": {"formula": "Ta", "space_group": "Im-3m", "lattice_lengths_A": [3.294, 3.294, 3.294], "face": "(100)", "cells_in_the_ending": 1, "outer_planes_before_relaxing": "Ta, Ta at 1.6 Å", "note": "The lattice lengths are the unstrained crystal's, and the bare levels the strained film's.", "bare_work_function_eV": 3.93}, "fit": "8 cells of Ta(100) on 5 of NaBr(100), with [011] along [01-3], in 86.7 Å² and 126 atoms; the film is strained by +0.0% and +0.0% in the plane and +0.1% along its normal", "values": {"electron_barrier_eV": 0.82, "hole_barrier_eV": 4.51, "work_of_separation_J_per_m2": 0.47, "shortest_distance_across_A": 2.92, "interface_dipole_eV": 1.55}, "standard_errors": {}, "definitions": {"electron_barrier_eV": "The substrate's conduction edge less the Fermi level.", "hole_barrier_eV": "The Fermi level less the substrate's valence edge.", "work_of_separation_J_per_m2": "The energy to part the interface into two relaxed slabs, with the film still strained.", "shortest_distance_across_A": "The shortest distance between an atom of the substrate and one of the film.", "interface_dipole_eV": "How far joining raises the film's levels against the substrate's, from where a common vacuum level puts them."}, "search": ["the learned potential PET-MAD, with D3's dispersion, relaxed 32 placings, and has a work of separation of 0.73 J/m² for this one", "NaBr ends, before relaxing and in one cell of its face, in NaBr, NaBr at 2.9 Å"], "other_endings": [], "bonding": "shortest distance across 2.92 Å (Ta–Br, the film's atom first); contacts within 1.17 times their covalent radii and 0.7 Å of both atoms' shortest: Ta–Br 5.8 per nm² at 2.92–3.24 Å, Ta–Na 10.4 per nm² at 3.28–3.86 Å", "structure": {"cell_A": [[4.165, 8.33, 0.0], [-8.33, 4.165, 0.0], [0.0, 0.0, 43.2]], "symbols": "Na Br Na Br Na Br Na Br Na Br Na Br Na Br Na Br Na Br Na Br Na Br Na Br Na Br Na Br Na Br Na Br Na Br Na Br Na Br Na Br Na Br Na Br Na Br Na Br Na Br Na Br Na Br Na Br Na Br Na Br Na Br Na Br Na Br Na Br Na Br Ta Ta Ta Ta Ta Ta Ta Ta Ta Ta Ta Ta Ta Ta Ta Ta Ta Ta Ta Ta Ta Ta Ta Ta Ta Ta Ta Ta Ta Ta Ta Ta Ta Ta Ta Ta Ta Ta Ta Ta Ta Ta Ta Ta Ta Ta Ta Ta Ta Ta Ta Ta Ta Ta Ta Ta", "substrate_atoms": 70, "positions_from_the_learned_potential_A": [[-4.16, 4.16, 6.63], [-2.08, 6.24, 6.5], [-2.07, 6.25, 9.49], [-4.17, 4.16, 9.53], [-4.16, 4.16, 12.46], [-2.08, 6.25, 12.46], [-2.08, 6.25, 15.41], [-4.16, 4.16, 15.41], [-4.16, 4.16, 18.36], [-2.08, 6.25, 18.36], [-2.07, 6.22, 21.2], [-4.19, 4.16, 21.35], [-4.28, 4.2, 24.13], [-2.02, 6.12, 24.36], [-4.16, 8.33, 6.63], [-2.08, 10.41, 6.5], [-2.07, 10.41, 9.49], [-4.17, 8.33, 9.53], [-4.16, 8.33, 12.46], [-2.08, 10.41, 12.46], [-2.08, 10.41, 15.41], [-4.16, 8.33, 15.41], [-4.16, 8.33, 18.36], [-2.08, 10.41, 18.36], [-2.08, 10.4, 21.18], [-4.15, 8.31, 21.36], [-4.06, 8.3, 24.13], [-2.03, 10.41, 24.59], [-4.16, 12.49, 6.63], [-6.25, 6.24, 6.5], [-6.24, 6.25, 9.49], [-4.17, 12.49, 9.53], [0.0, 0.0, 12.46], [-6.25, 6.25, 12.46], [-6.25, 6.25, 15.41], [0.0, 0.0, 15.41], [0.0, 0.0, 18.36], [-6.25, 6.25, 18.36], [-6.27, 6.25, 21.2], [-4.15, 12.48, 21.45], [-0.08, 0.13, 24.35], [-6.37, 6.36, 24.36], [0.0, 4.16, 6.63], [2.08, 6.24, 6.5], [2.09, 6.25, 9.49], [-0.0, 4.16, 9.53], [0.0, 4.16, 12.46], [2.08, 6.25, 12.46], [2.08, 6.25, 15.41], [0.0, 4.16, 15.41], [0.0, 4.16, 18.36], [2.08, 6.25, 18.36], [2.1, 6.25, 21.19], [0.0, 4.16, 21.34], [-0.08, 4.12, 24.12], [2.23, 6.24, 24.32], [0.0, 8.33, 6.63], [-2.08, 2.08, 6.5], [-2.07, 2.08, 9.49], [-0.0, 8.33, 9.53], [0.0, 8.33, 12.46], [-2.08, 2.08, 12.46], [-2.08, 2.08, 15.41], [0.0, 8.33, 15.41], [0.0, 8.33, 18.36], [-2.08, 2.08, 18.36], [-2.09, 2.06, 21.18], [-0.01, 8.32, 21.43], [0.12, 8.17, 24.3], [-2.21, 2.07, 24.29], [0.69, 2.64, 36.7], [-5.55, 5.77, 35.25], [0.7, 2.64, 33.59], [-5.55, 5.77, 31.91], [0.68, 2.62, 30.24], [-5.55, 5.74, 28.65], [0.83, 2.63, 27.1], [2.78, 6.81, 36.7], [-3.47, 9.93, 35.25], [2.78, 6.81, 33.59], [-3.47, 9.93, 31.91], [2.76, 6.83, 30.22], [-3.49, 9.96, 28.6], [2.7, 6.66, 27.05], [-6.6, 3.68, 36.7], [-4.51, 2.64, 35.25], [-6.59, 3.68, 33.59], [-4.51, 2.64, 31.91], [-6.61, 3.68, 30.25], [-4.49, 2.63, 28.58], [-6.46, 3.63, 27.1], [-3.47, 4.73, 36.7], [-1.39, 3.68, 35.25], [-3.47, 4.72, 33.59], [-1.38, 3.68, 31.91], [-3.45, 4.7, 30.29], [-1.35, 3.67, 28.53], [-3.47, 4.78, 27.25], [-4.51, 7.85, 36.7], [-2.43, 6.81, 35.25], [-4.51, 7.85, 33.59], [-2.42, 6.81, 31.91], [-4.52, 7.86, 30.29], [-2.42, 6.82, 28.66], [-4.5, 7.82, 27.31], [-1.39, 8.89, 36.7], [0.7, 7.85, 35.25], [-1.38, 8.89, 33.59], [0.7, 7.85, 31.91], [-1.37, 8.9, 30.26], [0.69, 7.88, 28.43], [-1.53, 8.94, 27.14], [-2.43, 1.6, 36.7], [-0.35, 0.56, 35.25], [-2.43, 1.6, 33.59], [-0.34, 0.56, 31.91], [-2.4, 1.58, 30.21], [-0.34, 0.53, 28.37], [-2.43, 1.71, 27.03], [-0.35, 5.77, 36.7], [1.74, 4.72, 35.25], [-0.34, 5.77, 33.59], [1.74, 4.72, 31.91], [-0.33, 5.78, 30.25], [1.7, 4.72, 28.58], [-0.44, 5.79, 27.13]], "relaxed_positions_A": [[-4.16, 4.16, 6.63], [-2.08, 6.24, 6.5], [-2.07, 6.25, 9.49], [-4.17, 4.16, 9.53], [-4.16, 4.16, 12.46], [-2.08, 6.25, 12.46], [-2.08, 6.25, 15.41], [-4.16, 4.16, 15.41], [-4.16, 4.16, 18.36], [-2.08, 6.25, 18.36], [-2.07, 6.24, 21.27], [-4.18, 4.17, 21.28], [-4.25, 4.22, 24.17], [-2.02, 6.16, 24.16], [-4.16, 8.33, 6.63], [-2.08, 10.41, 6.5], [-2.07, 10.41, 9.49], [-4.17, 8.33, 9.53], [-4.16, 8.33, 12.46], [-2.08, 10.41, 12.46], [-2.08, 10.41, 15.41], [-4.16, 8.33, 15.41], [-4.16, 8.33, 18.36], [-2.08, 10.41, 18.36], [-2.07, 10.42, 21.34], [-4.14, 8.34, 21.28], [-4.04, 8.33, 24.17], [-2.03, 10.44, 24.48], [-4.16, 12.49, 6.63], [-6.25, 6.24, 6.5], [-6.24, 6.25, 9.49], [-4.17, 12.49, 9.53], [0.0, 0.0, 12.46], [-6.25, 6.25, 12.46], [-6.25, 6.25, 15.41], [0.0, 0.0, 15.41], [0.0, 0.0, 18.36], [-6.25, 6.25, 18.36], [-6.26, 6.27, 21.29], [-4.15, 12.5, 21.34], [-0.04, 0.15, 24.37], [-6.33, 6.39, 24.24], [0.0, 4.16, 6.63], [2.08, 6.24, 6.5], [2.09, 6.25, 9.49], [-0.0, 4.16, 9.53], [0.0, 4.16, 12.46], [2.08, 6.25, 12.46], [2.08, 6.25, 15.41], [0.0, 4.16, 15.41], [0.0, 4.16, 18.36], [2.08, 6.25, 18.36], [2.1, 6.27, 21.29], [0.01, 4.17, 21.25], [-0.04, 4.16, 24.15], [2.25, 6.28, 24.27], [0.0, 8.33, 6.63], [-2.08, 2.08, 6.5], [-2.07, 2.08, 9.49], [-0.0, 8.33, 9.53], [0.0, 8.33, 12.46], [-2.08, 2.08, 12.46], [-2.08, 2.08, 15.41], [0.0, 8.33, 15.41], [0.0, 8.33, 18.36], [-2.08, 2.08, 18.36], [-2.08, 2.07, 21.28], [0.0, 8.34, 21.33], [0.1, 8.19, 24.32], [-2.2, 2.06, 24.25], [0.67, 2.62, 36.79], [-5.57, 5.75, 35.35], [0.68, 2.62, 33.68], [-5.57, 5.75, 32.0], [0.67, 2.6, 30.32], [-5.59, 5.71, 28.74], [0.75, 2.66, 27.19], [2.76, 6.79, 36.79], [-3.49, 9.91, 35.35], [2.76, 6.79, 33.68], [-3.48, 9.91, 32.0], [2.75, 6.82, 30.29], [-3.51, 9.94, 28.71], [2.73, 6.68, 27.15], [-6.61, 3.67, 36.79], [-4.53, 2.62, 35.35], [-6.61, 3.66, 33.68], [-4.53, 2.62, 32.0], [-6.63, 3.67, 30.32], [-4.51, 2.61, 28.7], [-6.48, 3.59, 27.17], [-3.49, 4.71, 36.79], [-1.41, 3.66, 35.35], [-3.49, 4.7, 33.68], [-1.4, 3.66, 32.0], [-3.47, 4.7, 30.37], [-1.37, 3.65, 28.68], [-3.48, 4.74, 27.34], [-4.53, 7.83, 36.79], [-2.45, 6.79, 35.35], [-4.53, 7.83, 33.68], [-2.44, 6.79, 32.0], [-4.54, 7.83, 30.38], [-2.43, 6.81, 28.75], [-4.54, 7.8, 27.37], [-1.41, 8.87, 36.79], [0.68, 7.83, 35.35], [-1.4, 8.87, 33.68], [0.68, 7.83, 32.0], [-1.38, 8.87, 30.33], [0.67, 7.86, 28.56], [-1.53, 8.93, 27.21], [-2.45, 1.58, 36.79], [-0.36, 0.54, 35.35], [-2.44, 1.58, 33.68], [-0.36, 0.54, 32.0], [-2.43, 1.56, 30.29], [-0.36, 0.52, 28.53], [-2.45, 1.67, 27.13], [-0.37, 5.75, 36.79], [1.72, 4.71, 35.35], [-0.36, 5.75, 33.68], [1.72, 4.71, 32.0], [-0.35, 5.76, 30.32], [1.69, 4.72, 28.71], [-0.41, 5.72, 27.22]], "largest_force_eV_per_A": 0.028}, "run_times": ["structure search with the learned potential PET-MAD and D3 (126 atoms): 159 s on 16 vCPUs (AMD EPYC).", "r²SCAN+rVV10 potentials and edges of a bulk crystal in our DFT code (2 atoms): 4 s on 16 vCPUs (AMD EPYC).", "HSE06 band edges of a bulk crystal in our DFT code (2 atoms): 5 s on 16 vCPUs (AMD EPYC).", "r²SCAN+rVV10 relaxation of a slab in our DFT code, 3 runs (56 to 126 atoms): 24 to 566 s each on 16 vCPUs (Intel Xeon).", "r²SCAN+rVV10 single point of a slab in our DFT code, 3 runs (56 to 126 atoms): 42 to 633 s each on 16 vCPUs (Intel Xeon)."]}